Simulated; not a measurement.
{"formula": "Y7Pd2Zn", "space_group": "P4/mbm", "property": "a calculation that gave no result", "of": {"calculation": "the spins' linear response", "settings": {"transition": "Curie", "functional": "r2SCAN"}}, "method": {"name": "the spins' linear response, for the crystal as relaxed in r²SCAN", "program": "dft"}, "caution": "The crystal's structure or ground state is in some doubt; see the notes after the results.", "structure": {"cell": {"a": 12.046, "c": 3.709}, "sites": [["Y", "2c", 0, 0.5, 0.5], ["Y", "4g", 0.185, 0.685, 0], ["Y", "8j", 0.0554, 0.1992, 0.5], ["Pd", "4g", 0.3694, 0.8694, 0], ["Zn", "2a", 0, 0, 0]], "relaxed_in": "r²SCAN", "starting_structure": "a guess, made by putting other elements into another crystal's structure, and relaxing or resizing it with learned potentials"}, "ground_state": {"method": "r²SCAN", "program": "dft", "energy_above_hull_meV_per_atom": 6, "magnetic_order": "ferromagnetic", "kind_of_order_is_decided_in_this_method": false}, "notes_on_the_results": {"notes": ["The calculation in r²SCAN gave no ordering temperature. The response couldn't be completed, as happens where a moment dies on the finer mesh or the state is unstable, so there are no values.", "The remaining notes are on the crystal's structure and ground state.", "The magnetic order is undecided, since the lowest states are too close to rank with confidence. DFT often gives a metal weak moments that the real one lacks, so this one's may not be real."]}, "run_times": {"this_calculation": ["r²SCAN single point (20 atoms, 32 k-points, spin-polarised, light settings): 29 s on 4 vCPUs (Intel Xeon).", "r²SCAN single point with exchange couplings, stopped by an error (20 atoms, 162 k-points, spin-polarised): 10 min on 16 vCPUs (AMD EPYC).", "Together these used 2.7 vCPU-hours."]}}